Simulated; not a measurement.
{"formula": "Fr2AgCmBr6", "space_group": "Fm-3m", "property": "effective masses", "method": {"name": "r²SCAN+rVV10 without spin–orbit coupling or phonons, as the bare bands' conductivity masses, averaged over each edge's carriers at 300 K", "program": "The DFT code and BoltzTraP2 26.3.1", "known_error": "We have no test on magnets or on bands as narrow as its electrons', whose masses depend strongly on the functional, and whose real carriers often hop as small polarons."}, "notes": ["The distance to the next band is the least at one k-point, among the states within 0.1 eV of the edge.", "The masses are averaged over magnetic domains.", "The moments are held in their order, which a real crystal may have lost at 300 K. Another order, even of nearly the same energy, can halve or double a heavy mass.", "Values are capped at 50 mₑ. A heavier mass is only rough, and the interpolation's noise can make it far too light.", "In reality an actinide's 5f bands are much changed by spin–orbit coupling and by correlation, which are left out, so the figures for any edge that is made of them are only a rough guide.", "The remaining notes are on the crystal's structure and ground state.", "Nearly all the compounds of Cm and Fr from which the hull is built are copies of like elements' compounds, so a missing competing phase is likelier than usual.", "The gap of a halide in r²SCAN+rVV10 is typically 25 to 35% too narrow, by our tests.", "With spin–orbit coupling a gap in r²SCAN+rVV10 is usually too narrow, so it needn't be nearer the real one than the gap without.", "r²SCAN+rVV10 can choose the wrong magnetic order, or give one to a crystal that really has none."], "caution": "Some of these results are doubtful; see the notes after them.", "values": {"electron_mass_mₑ": "over 50", "electron_density_of_states_mass_mₑ": 21, "effective_density_of_conduction_states_at_300_K_per_cm3": 2.4e+21, "distance_to_the_next_conduction_band_of_its_spin_eV": 0.11, "hole_mass_mₑ": 0.65, "hole_density_of_states_mass_mₑ": 2.0, "effective_density_of_valence_states_at_300_K_per_cm3": 7.3e+19, "distance_to_the_next_valence_band_of_its_spin_eV": 0.0}, "structure": {"cell": {"a": 11.294}, "sites": [["Fr", "8c", 0.25, 0.25, 0.25], ["Ag", "4a", 0, 0, 0], ["Cm", "4b", 0.5, 0.5, 0.5], ["Br", "24e", 0.2494, 0, 0]], "relaxed_in": "r²SCAN+rVV10", "starting_structure": "a guess, made by putting other elements into another crystal's structure, with its cell estimated from like compounds, by learned potentials and a fit to DFT's volumes"}, "ground_state": {"method": "r²SCAN+rVV10", "program": "dft", "energy_above_hull_meV_per_atom": 0, "magnetic_order": "antiferromagnetic", "kind_of_order_is_decided_in_this_method": false}, "notes_on_the_results": {"notes": ["Electrons: 1500 mₑ in all directions. Their density-of-states mass, with all bands and valleys, is 20.8 mₑ. At the edge's own wavevector, the next band of its spin lies 0.14 eV higher. Among the states within 0.1 eV of the edge, that vertical distance falls to about 0.11 eV.", "HSE06 puts a band edge in another valley, so the masses may differ from these.", "The magnetic cell is twice as large as the crystal's primitive cell. That folds the bands, so the next band can be the same one, brought from another wavevector.", "The remaining notes are on the crystal's structure and ground state.", "The magnetic order is undecided, since the lowest states are too close to rank with confidence. The spins lie 8.0 Å or more apart and hardly couple, so they would be paramagnetic at all but the lowest temperatures."]}, "run_times": {"this_property": ["r²SCAN+rVV10 single point with band energies, 7 runs (20 atoms, 64 k-points, spin-polarised): from 46 s (bands at 1 k-point) to 7.4 min (bands at 320 k-points) on 16 vCPUs, summing to 30 min.", "BoltzTraP2, band interpolation and Boltzmann transport (20 atoms, 24 bands, 575 irreducible k-points): 9 s on 4 vCPUs (Intel Xeon).", "Together these used 7.9 vCPU-hours."]}}